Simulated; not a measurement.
{"formula": "LiTh2(PO4)3", "space_group": "Cc", "property": "Bader charges", "method": {"name": "r²SCAN, with Bader's analysis of the density", "program": "our DFT code", "known_error": "In our tests on over 100 crystals, our DFT code's and VASP's mean charges of an element differed by 0.01 e in the median, and by about 0.3 e at most, in perchlorates, where our DFT code's match a calculation with all the electrons."}, "notes": ["A Bader charge is not an oxidation state: in a salt it's usually smaller, and in an alloy it also counts how the atoms share the space.", "Our own script averages the atoms' charges, and gives any maximum of the density on a bond between two like atoms of a non-metal or metalloid to those atoms.", "The values leave out spin–orbit coupling.", "The remaining notes are on the crystal's structure and ground state.", "The gap in r²SCAN is typically 20 to 30% too narrow, by our tests."], "structure": {"cell": {"a": 17.458, "b": 6.797, "c": 8.158, "beta": 101.11}, "sites": [["Li", "4a", 0.0009, 0.0002, 0.0025], ["Th", "4a", 0.1304, 0.4075, 0.5149], ["Th", "4a", 0.3253, 0.0943, 0.4406], ["P", "4a", 0.166, 0.0882, 0.1648], ["P", "4a", 0.2874, 0.4128, 0.7913], ["P", "4a", 0.478, 0.122, 0.7281], ["O", "4a", 0.0013, 0.2565, 0.3889], ["O", "4a", 0.0499, 0.4883, 0.7296], ["O", "4a", 0.1103, 0.0874, 0.6328], ["O", "4a", 0.1323, 0.2552, 0.0494], ["O", "4a", 0.1789, 0.1501, 0.3517], ["O", "4a", 0.2013, 0.4534, 0.8064], ["O", "4a", 0.2505, 0.0378, 0.1486], ["O", "4a", 0.2748, 0.3509, 0.6038], ["O", "4a", 0.322, 0.2465, 0.9059], ["O", "4a", 0.3366, 0.4014, 0.3184], ["O", "4a", 0.4046, 0.0059, 0.2265], ["O", "4a", 0.457, 0.2452, 0.568]], "relaxed_in": "r²SCAN", "starting_structure": "a guess, made by putting other elements into another crystal's structure, and relaxing or resizing it with learned potentials"}, "values": {"mean_charges_e": {"Li": 0.93, "Th": 2.95, "P": 3.88, "O": -1.54}, "mean_basin_volumes_Å3": {"Li": 4.0, "Th": 16.8, "P": 2.8, "O": 15.4}}, "ground_state": {"method": "r²SCAN", "program": "our DFT code", "energy_above_hull_meV_per_atom": 0, "magnetic_order": "none"}, "notes_on_the_results": {"notes": ["The basins leave out 3% of the cell, where the density is under 0.001 electrons per bohr³."]}, "run_times": {"this_property": ["Our DFT code, r²SCAN single point with Bader charges (36 atoms, 100 k-points): 50 s on 16 vCPUs (Intel Xeon)."]}}